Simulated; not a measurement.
{"material": "I4₁md TaP(103) on P2₁/m HfS₃(001)", "family": "metals on semiconductors and insulators", "design": {"substrate": "HfS3", "film": "TaP", "fit": 1}, "method": "One abrupt interface between two stoichiometric slabs in vacuum, at 0 K, with the film strained to the substrate. Indices are on the axes of each space group's standard setting. Each crystal was relaxed beforehand in r²SCAN+rVV10 in VASP. The learned potential PET-MAD ranked its faces and endings, and with D3 chose the arrangement, and but for magnetic metals and some other magnets set the film's thinning and inner displacements and each slab's far face, which DFT holds as they are. r²SCAN+rVV10 in our DFT code (PAW, 480 eV, dipole correction) relaxed up to 6 Å on each side of the interface, and the same atoms of each slab alone, for up to three pairs of endings. The values are those of the pair with the highest work of separation less the cost of its two cuts, which is the potential's less what the bare slabs gain in DFT. Band edges are those of the unstrained bulk crystals in HSE06, plus any spin–orbit shift from r²SCAN in VASP, lined up by the atoms' potentials in each slab's middle, and followed to the interface along any field there.", "check_against_measurements": {"summary": "The barriers were compared with published measurements on 249 pairs, whatever face was measured and with a pair's two barriers related by its measured gap, and were 0.45 eV off for electrons and 0.53 for holes (root mean square), with the largest misses on wide gaps. Their differences between two substrates under one metal beat predicting none, though for electrons only narrowly without the gaps of over 5 eV, but those between two metals on one substrate didn't: they were 0.44 eV off against 0.38, though 70% of those measured at 0.2 eV or more had the right sign. The works were compared with those of 62 pairs, mostly from liquid drops on ceramics or glass and then raised by 28% (the median by which the solid metals' calculated surface energies exceed their liquids' measured surface tensions), and were 0.76 J/m² too high on average, most of all on nitrides, SiC and diamond, and their differences were worse than predicting none (1.04 against 0.54 J/m²). The dipole is unchecked. Where two metals' barriers were calculated to differ by 0.65 eV or more, the measured difference was typically a third of that, so a ranking of metals is the calculation's, and may not hold in real contacts. The 25 electron barriers that were calculated at 0.6 eV or less, with 1.5 eV or more for holes, were 0.5 eV too low on average. About a fifth of the library was added after this comparison: most of its magnets, ordered alloys and semimetals, every crystal of over 24 atoms, and those with Pr, Nd or a noble gas. Eleven electron barriers with those metals, seven of them Cr's, were then 0.77 eV off, or 0.43 without Cr on BN, which was 2.2 eV too low. Three more were stopped unfinished.", "properties": {"electron barrier": {"bar": "missed, with an error in a change of substrate of 0.63 eV, against a bar of 0.40 and 1.31 for predicting no change", "least_change_taken_as_resolved": "0.65 eV"}, "hole barrier": {"bar": "missed, with an error in a change of substrate of 0.80 eV, against a bar of 0.40 and 1.71 for predicting no change", "least_change_taken_as_resolved": "0.8 eV"}}, "failed": {"a barrier's change between two metals on one substrate": "an error of 0.44 eV, against a bar of 0.40 and 0.38 for predicting no change", "work of separation": "an error in a change of 1.04 J/m², against a bar of 0.45 and 0.54 for predicting no change"}}, "known_limit": "Against measurements of liquid metals on crystals with a gap, this method's works of separation did worse than predicting no change. They are those of ideal, clean faces, and can be many times the measured ones, above all on diamond, SiC and nitrides.", "warnings": ["Nothing tests how far the two crystals would react in time, or whether this interface could be grown. Other faces, endings or oxygen contents can give very different values."], "caution": "Some of these results are doubtful; see the notes after them.", "substrate": {"formula": "HfS3", "space_group": "P2_1/m", "lattice_lengths_A": [5.096, 3.591, 8.996], "face": "(001)", "cells_in_the_ending": 1, "outer_planes_before_relaxing": "S₂, Hf at 1.6 Å, S at 2.5 Å", "on_the_relaxed_bare_face": "each element's outermost atom lies at a depth of 0.0 Å for S and 1.6 Å for Hf", "hse06_gap_eV": 1.94, "r2scan_rvv10_gap_without_spin_orbit_coupling_eV": 1.41, "spin_orbit_coupling_included": true, "bare_ionisation_energy_eV": 6.54, "bare_electron_affinity_eV": 4.6}, "film": {"formula": "TaP", "space_group": "I4_1md", "lattice_lengths_A": [3.318, 3.318, 11.35], "face": "(103)", "cells_in_the_ending": 1, "outer_planes_before_relaxing": "P, TaP at 0.6 Å, Ta at 1.2 Å, P at 2.5 Å", "on_the_relaxed_bare_face": "each element's outermost atom lies at a depth of 0.0 Å for P and 0.8 Å for Ta", "note": "The lattice lengths are the unstrained crystal's, and the bare levels the strained film's.", "bare_work_function_eV": 5.0}, "fit": "3 cells of TaP(103) on 4 of HfS₃(001), with [33-1] along [1-20], in 73.2 Å² and 156 atoms; the film is strained by +2.4% and −4.9% in the plane and +0.7% along its normal", "values": {"electron_barrier_eV": 0.37, "hole_barrier_eV": 1.56, "work_of_separation_J_per_m2": 0.44, "shortest_distance_across_A": 2.63, "interface_dipole_eV": 0.03}, "standard_errors": {}, "definitions": {"electron_barrier_eV": "The substrate's conduction edge less the Fermi level.", "hole_barrier_eV": "The Fermi level less the substrate's valence edge.", "work_of_separation_J_per_m2": "The energy to part the interface into two relaxed slabs, with the film still strained.", "shortest_distance_across_A": "The shortest distance between an atom of the substrate and one of the film.", "interface_dipole_eV": "How far joining raises the film's levels against the substrate's, from where a common vacuum level puts them."}, "search": ["the learned potential PET-MAD, with D3's dispersion, relaxed 32 placings, and has a work of separation of 0.55 J/m² for this one", "HfS₃ ends, before relaxing and in one cell of its face, in S₂, Hf at 1.6 Å, S at 2.5 Å", "TaP ends, before relaxing and in one cell of its face, in P, TaP at 0.6 Å, Ta at 1.2 Å, P at 2.5 Å"], "other_endings": [], "bonding": "shortest distance across 2.63 Å (Ta–S, the film's atom first); contacts within 1.17 times their covalent radii and 0.7 Å of both atoms' shortest: Ta–S 5.5 per nm² at 2.63–3.00 Å", "structure": {"cell_A": [[7.182, 5.096, 0.0], [-7.182, 5.096, 0.0], [0.0, 0.0, 50.4]], "symbols": "S S Hf S S Hf S S S S Hf S S Hf S S S S Hf S S Hf S S S S Hf S S Hf S S S S Hf S S Hf S S S S Hf S S Hf S S S S Hf S S Hf S S S S Hf S S Hf S S S S Hf S S Hf S S S S Hf S S Hf S S S S Hf S S Hf S S S S Hf S S Hf S S Ta Ta P P Ta Ta P P Ta Ta P P Ta Ta P P Ta Ta P P Ta Ta P P Ta Ta P P Ta Ta P P Ta Ta P P Ta Ta P P Ta Ta P P Ta Ta P P Ta Ta P P Ta Ta P P Ta Ta P P", "substrate_atoms": 96, "positions_from_the_learned_potential_A": [[4.49, 4.94, 6.76], [-2.7, 7.01, 6.77], [-0.9, 5.97, 8.31], [-0.9, 8.52, 9.22], [-2.69, 5.97, 10.16], [4.49, 3.42, 11.06], [-0.9, 7.48, 12.61], [-0.9, 9.55, 12.62], [-2.69, 6.12, 15.66], [-2.69, 8.19, 15.68], [-0.9, 7.15, 17.22], [6.28, 4.6, 18.13], [-2.69, 7.15, 19.08], [4.49, 4.6, 19.98], [-0.9, 8.65, 21.52], [-0.9, 5.63, 21.54], [-2.69, 7.3, 24.58], [4.49, 4.28, 24.6], [-0.9, 8.33, 26.14], [-0.9, 5.78, 27.06], [4.48, 3.23, 28.01], [-2.72, 5.76, 28.91], [6.3, 4.79, 30.39], [-0.88, 6.78, 30.39], [0.9, 4.94, 6.76], [0.89, 1.92, 6.77], [-4.49, 5.97, 8.31], [2.69, 3.43, 9.22], [0.9, 0.87, 10.16], [0.9, 3.42, 11.06], [2.69, 2.38, 12.61], [2.69, 4.45, 12.62], [0.9, 1.02, 15.66], [0.9, 3.1, 15.68], [2.69, 2.05, 17.22], [2.69, 4.6, 18.13], [0.9, 2.05, 19.08], [0.9, 4.6, 19.98], [2.69, 3.56, 21.52], [-4.49, 5.63, 21.54], [0.9, 2.2, 24.58], [0.9, 4.28, 24.6], [2.69, 3.23, 26.14], [-4.48, 5.77, 27.05], [0.92, 3.23, 28.0], [-6.24, 5.75, 28.89], [2.7, 4.69, 30.54], [-4.48, 6.87, 30.54], [-6.28, 4.94, 6.76], [0.89, 7.01, 6.77], [2.69, 5.97, 8.31], [-4.49, 3.43, 9.22], [0.9, 5.97, 10.16], [0.9, 8.52, 11.06], [2.69, 7.48, 12.61], [-4.49, 4.45, 12.62], [0.9, 6.12, 15.66], [0.9, 8.19, 15.68], [2.69, 7.15, 17.22], [-4.49, 4.6, 18.13], [0.9, 7.15, 19.08], [-6.28, 4.6, 19.98], [-4.49, 3.56, 21.52], [2.69, 5.63, 21.54], [0.9, 7.3, 24.58], [0.9, 9.37, 24.6], [-4.49, 3.23, 26.14], [2.71, 5.79, 27.05], [0.88, 8.33, 27.97], [0.94, 5.81, 28.89], [-4.56, 4.31, 30.41], [2.62, 7.25, 30.41], [-2.69, 4.94, 6.76], [-2.7, 1.92, 6.77], [-0.9, 0.88, 8.31], [-0.9, 3.43, 9.22], [4.49, 5.97, 10.16], [-2.69, 3.42, 11.06], [-0.9, 2.38, 12.61], [-0.9, 4.45, 12.62], [4.49, 6.12, 15.66], [-2.69, 3.1, 15.68], [-0.9, 2.05, 17.22], [-0.9, 4.6, 18.13], [-2.69, 2.05, 19.08], [-2.69, 4.6, 19.98], [-0.9, 3.56, 21.52], [6.28, 5.63, 21.54], [-2.69, 2.2, 24.58], [-2.69, 4.28, 24.6], [-0.9, 3.23, 26.14], [-0.9, 0.68, 27.06], [-2.69, 3.23, 27.98], [4.46, 5.81, 28.92], [-0.87, 4.71, 30.3], [-0.87, 1.76, 30.3], [4.86, 6.63, 43.52], [1.78, 6.63, 43.05], [6.65, 4.93, 43.64], [3.43, 4.93, 42.55], [-0.31, 1.53, 41.52], [3.88, 6.63, 40.69], [1.39, 6.63, 40.69], [5.63, 4.93, 40.07], [1.82, 4.93, 38.86], [-1.2, 1.54, 38.2], [3.53, 6.62, 38.22], [0.51, 6.63, 37.54], [3.9, 4.93, 36.35], [0.9, 4.93, 35.69], [-1.56, 1.52, 35.75], [2.61, 6.62, 34.95], [6.01, 4.93, 33.91], [2.98, 4.91, 33.13], [0.52, 4.9, 33.21], [4.71, 6.63, 32.68], [-2.32, 4.93, 43.52], [-5.4, 4.93, 43.05], [-0.53, 3.23, 43.64], [-3.75, 3.23, 42.55], [-0.31, 4.93, 41.52], [-3.31, 4.93, 40.69], [-5.79, 4.93, 40.69], [-1.55, 3.23, 40.07], [1.82, 8.33, 38.86], [-1.2, 4.93, 38.2], [-3.65, 4.92, 38.22], [-6.67, 4.93, 37.54], [-3.29, 3.23, 36.33], [0.91, 8.33, 35.66], [-1.56, 4.94, 35.75], [-4.57, 4.93, 34.95], [-1.18, 3.23, 33.95], [-4.21, 3.23, 32.91], [0.52, 8.32, 33.19], [-2.47, 4.93, 32.68], [-2.32, 8.33, 43.52], [1.78, 3.23, 43.05], [-0.53, 6.63, 43.64], [-3.75, 6.63, 42.55], [-0.31, 8.33, 41.52], [3.88, 3.23, 40.69], [1.39, 3.23, 40.69], [-1.55, 6.63, 40.07], [1.82, 1.53, 38.86], [-1.2, 8.33, 38.2], [3.53, 3.23, 38.22], [0.51, 3.23, 37.54], [-3.28, 6.63, 36.35], [0.9, 1.53, 35.69], [-1.55, 8.33, 35.74], [2.61, 3.23, 34.99], [-1.17, 6.63, 33.91], [-4.2, 6.65, 33.13], [0.52, 1.55, 33.21], [-2.49, 8.33, 32.64]], "relaxed_positions_A": [[4.49, 4.94, 6.76], [-2.7, 7.01, 6.77], [-0.9, 5.97, 8.31], [-0.9, 8.52, 9.22], [-2.69, 5.97, 10.16], [4.49, 3.42, 11.06], [-0.9, 7.48, 12.61], [-0.9, 9.55, 12.62], [-2.69, 6.12, 15.66], [-2.69, 8.19, 15.68], [-0.9, 7.15, 17.22], [6.28, 4.6, 18.13], [-2.69, 7.15, 19.08], [4.49, 4.6, 19.98], [-0.9, 8.65, 21.52], [-0.9, 5.63, 21.54], [-2.69, 7.3, 24.58], [4.49, 4.28, 24.6], [-0.9, 8.33, 26.14], [-0.9, 5.78, 27.07], [4.48, 3.23, 28.02], [-2.71, 5.75, 28.95], [6.29, 4.79, 30.45], [-0.89, 6.77, 30.45], [0.9, 4.94, 6.76], [0.89, 1.92, 6.77], [-4.49, 5.97, 8.31], [2.69, 3.43, 9.22], [0.9, 0.87, 10.16], [0.9, 3.42, 11.06], [2.69, 2.38, 12.61], [2.69, 4.45, 12.62], [0.9, 1.02, 15.66], [0.9, 3.1, 15.68], [2.69, 2.05, 17.22], [2.69, 4.6, 18.13], [0.9, 2.05, 19.08], [0.9, 4.6, 19.98], [2.69, 3.56, 21.52], [-4.49, 5.63, 21.54], [0.9, 2.2, 24.58], [0.9, 4.28, 24.6], [2.69, 3.23, 26.14], [-4.47, 5.77, 27.06], [0.93, 3.23, 28.0], [-6.25, 5.75, 28.92], [2.7, 4.68, 30.56], [-4.48, 6.88, 30.56], [-6.28, 4.94, 6.76], [0.89, 7.01, 6.77], [2.69, 5.97, 8.31], [-4.49, 3.43, 9.22], [0.9, 5.97, 10.16], [0.9, 8.52, 11.06], [2.69, 7.48, 12.61], [-4.49, 4.45, 12.62], [0.9, 6.12, 15.66], [0.9, 8.19, 15.68], [2.69, 7.15, 17.22], [-4.49, 4.6, 18.13], [0.9, 7.15, 19.08], [-6.28, 4.6, 19.98], [-4.49, 3.56, 21.52], [2.69, 5.63, 21.54], [0.9, 7.3, 24.58], [0.9, 9.37, 24.6], [-4.49, 3.23, 26.14], [2.71, 5.79, 27.06], [0.87, 8.33, 27.97], [0.93, 5.81, 28.92], [-4.55, 4.31, 30.35], [2.63, 7.25, 30.35], [-2.69, 4.94, 6.76], [-2.7, 1.92, 6.77], [-0.9, 0.88, 8.31], [-0.9, 3.43, 9.22], [4.49, 5.97, 10.16], [-2.69, 3.42, 11.06], [-0.9, 2.38, 12.61], [-0.9, 4.45, 12.62], [4.49, 6.12, 15.66], [-2.69, 3.1, 15.68], [-0.9, 2.05, 17.22], [-0.9, 4.6, 18.13], [-2.69, 2.05, 19.08], [-2.69, 4.6, 19.98], [-0.9, 3.56, 21.52], [6.28, 5.63, 21.54], [-2.69, 2.2, 24.58], [-2.69, 4.28, 24.6], [-0.9, 3.23, 26.14], [-0.9, 0.68, 27.07], [-2.68, 3.23, 27.97], [4.47, 5.81, 28.95], [-0.85, 4.68, 30.33], [-0.85, 1.78, 30.33], [4.77, 6.63, 43.61], [1.7, 6.63, 43.13], [6.57, 4.93, 43.73], [3.34, 4.93, 42.63], [-0.4, 1.53, 41.61], [3.79, 6.63, 40.77], [1.3, 6.63, 40.77], [5.54, 4.93, 40.16], [1.73, 4.93, 38.95], [-1.29, 1.53, 38.28], [3.44, 6.62, 38.3], [0.43, 6.63, 37.63], [3.81, 4.93, 36.43], [0.81, 4.93, 35.77], [-1.63, 1.52, 35.81], [2.52, 6.63, 35.06], [5.93, 4.92, 33.97], [2.9, 4.91, 33.17], [0.45, 4.91, 33.27], [4.59, 6.62, 32.76], [-2.41, 4.93, 43.61], [-5.48, 4.93, 43.13], [-0.61, 3.23, 43.73], [-3.84, 3.23, 42.63], [-0.4, 4.93, 41.61], [-3.39, 4.93, 40.77], [-5.88, 4.93, 40.77], [-1.64, 3.23, 40.16], [1.73, 8.33, 38.95], [-1.29, 4.93, 38.28], [-3.74, 4.92, 38.3], [-6.75, 4.93, 37.63], [-3.37, 3.23, 36.42], [0.81, 8.33, 35.76], [-1.63, 4.94, 35.81], [-4.66, 4.92, 35.06], [-1.26, 3.23, 34.01], [-4.29, 3.23, 33.13], [0.45, 8.33, 33.25], [-2.59, 4.93, 32.76], [-2.41, 8.33, 43.61], [1.7, 3.23, 43.13], [-0.61, 6.63, 43.73], [-3.84, 6.63, 42.63], [-0.4, 8.33, 41.61], [3.79, 3.23, 40.77], [1.3, 3.23, 40.77], [-1.64, 6.63, 40.16], [1.73, 1.53, 38.95], [-1.29, 8.33, 38.28], [3.44, 3.23, 38.3], [0.43, 3.23, 37.63], [-3.37, 6.62, 36.43], [0.81, 1.53, 35.77], [-1.64, 8.33, 35.8], [2.52, 3.23, 35.07], [-1.25, 6.63, 33.97], [-4.29, 6.65, 33.17], [0.45, 1.55, 33.27], [-2.59, 8.33, 32.69]], "largest_force_eV_per_A": 0.038}, "notes_on_the_results": {"warnings": ["TaP has few states at its Fermi level, which its faces, strain or doping can therefore move, and it's calculated without spin–orbit coupling."]}, "run_times": ["structure search with the learned potential PET-MAD and D3 (156 atoms): 252 s on 16 vCPUs (AMD EPYC).", "r²SCAN+rVV10 potentials and edges of a bulk crystal in our DFT code (8 atoms): 7 s on 16 vCPUs (Intel Xeon).", "HSE06 band edges of a bulk crystal in our DFT code (8 atoms): 13 s on 16 vCPUs (Intel Xeon).", "r²SCAN+rVV10 relaxation of a slab in our DFT code, 3 runs (60 to 156 atoms): 66 to 678 s each on 16 vCPUs (Intel Xeon).", "r²SCAN+rVV10 single point of a slab in our DFT code (156 atoms): 387 s on 60 vCPUs (AMD EPYC).", "r²SCAN+rVV10 single point of a slab in our DFT code, 2 runs (60 to 96 atoms): 122 to 345 s each on 16 vCPUs (Intel Xeon)."]}